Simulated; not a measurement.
{"property": "migration barrier, by several methods", "host": "Si", "host_structure": "diamond-cubic", "defect": "interstitial Fe", "charge": 1, "unpaired_electrons": 3, "definition": "The highest point of the lowest path that was found on which the guest can travel without end in at least one direction, counted from the defect's lowest form (a form is a relaxed local minimum), at a fixed charge and spin. As for diffusion in equilibrium, the path needn't pass through that form, though a guest that starts there has to get out of it first. The guest may take a host atom's site while that atom stays beside it (within 3.3 Å for the lowest form, unless the path has a lower one, and about 4.7 Å on the way, or 0.3 Å more in the larger cell). It leaves out the energy to form the defect, and any trapping at others. That path is r²SCAN's, for travel in all three dimensions. A rough first look in r²SCAN tried the charges +2, +1 and 0. This one was taken as the lowest of those over part of the gap. It needn't be the stable one at a given Fermi level.", "in_every_method": "The structures are r²SCAN's, in fixed supercells on the host's r²SCAN lattice, and the other methods' values are at those. A method shares the doubts of those that it builds on. There is no zero-point, thermal or spin–orbit term, and the two functionals have no added dispersion term. The number of unpaired electrons is held. A charged cell has a uniform background, and no correction, which would nearly cancel in a barrier.", "check_against_measurements": "The measured barriers were of guests and vacancies, mostly in silicon, all under 2.1 eV, and none of a halogen. RPA+ and CCSD(T) came no nearer than r²SCAN. The search can miss a lower form or path, which no later method would mend, and a measured barrier can include trapping or be along a harder direction.", "methods": [{"method": "r²SCAN", "program": "dft", "how": "Plane-wave PAW DFT, on the host's r²SCAN lattice, with the supercell fixed and all atoms free. Forms were relaxed from many starts and joined by climbing-image elastic bands, in r²SCAN at 420 eV, in 64 sites with 2×2×2 k-points. The search then went on from its low forms and hops in 216 sites with one mean-value k-point. In all it took 82 relaxations and 34 bands in r²SCAN. r²SCAN's barrier is from single points on the deciding structures, at 520 eV with 2×2×2 k-points. Those runs were made earlier, and aren't among the times below.", "known_error": "It missed 20 measured barriers in covalent semiconductors by 0.11 eV on average (at worst 0.75 too low).", "doubts": ["Some of these results are doubtful; see the notes after them."], "barrier_eV": 0.6, "notes_on_the_results": {"doubts": ["The lowest form's or the saddle's largest moves, in the smaller cell and then in HSE06, add up to over 0.8 Å, so HSE06's value is less sure. That was in the earlier runs, in which HSE06 also relaxed the structures."]}}, {"method": "HSE06", "program": "dft", "how": "r²SCAN's value, plus the change from r²SCAN to HSE06 in self-consistent single points, in 64 sites at 520 eV with 2×2×2 k-points.", "known_error": "It missed 20 measured barriers in covalent semiconductors by 0.14 eV on average (at worst 0.76 too low).", "barrier_eV": 0.62}, {"method": "RPA+ on r²SCAN's orbitals", "program": "dft", "how": "r²SCAN's value, plus the change from r²SCAN to exact exchange with random-phase correlation and a local short-range correction, evaluated once on r²SCAN's orbitals. That is for the whole cell of 64 sites at 500 eV, without the cores' correlation, at the one k-point (½, ½, 0).", "known_error": "It missed 19 measured barriers in covalent semiconductors by 0.11 eV on average (at worst 0.78 too low). Another k-point moved its change by up to 0.24 eV in a test with a small gap, and by 0.03 or less in four others.", "barrier_eV": 0.61, "each_run_with_its_scf": ["9.4 minutes on 32 vCPUs, with 17 GiB", "8.7 minutes on 32 vCPUs, with 17 GiB"]}, {"method": "RPA+ on HSE06's orbitals", "program": "dft", "how": "HSE06's value, plus the change from HSE06 to exact exchange with random-phase correlation and a local short-range correction, evaluated once on HSE06's orbitals. That is for the whole cell of 64 sites at 500 eV, without the cores' correlation, at the one k-point (½, ½, 0).", "known_error": "It missed 20 measured barriers in covalent semiconductors by 0.11 eV on average (at worst 0.77 too low). Other k-points moved its change by up to 0.05 eV in five hops in Si and Ge.", "barrier_eV": 0.64, "each_run_with_its_scf": ["12.6 minutes on 32 vCPUs, with 25 GiB", "10.5 minutes on 32 vCPUs, with 25 GiB"]}, {"method": "CCSD(T) embedded in RPA+", "program": "dft", "how": "The value in RPA+ on HSE06's orbitals, plus the change when coupled cluster with singles, doubles and perturbative triples replaces it for 59 electrons on and around 1 Fe and 7 Si, in the same cell and at the same k-point. It keeps about 8 to 11 virtual natural orbitals for each occupied one, with an MP2 correction for more. The rest of the crystal stays in RPA+.", "known_error": "It missed 20 measured barriers in covalent semiconductors by 0.11 eV on average (at worst 0.73 too low). A larger region or more virtual orbitals moved it by up to 0.03 eV in five simple closed-shell hops.", "barrier_eV": 0.66, "each_run_with_its_scf_and_rpa": ["73.9 minutes on 60 vCPUs, with 90 GiB", "58.2 minutes on 60 vCPUs, with 92 GiB"]}], "warnings_in_those_runs": {"correlation_precision": "With these settings, the correlated method runs partly below double precision."}, "structures": {"about": "r²SCAN's places in the smaller cell, in Å, of the atoms near the change, at the minimum and then at the saddle, where like atoms are paired by nearness. The saddle needn't lie beside the minimum, so the arrows needn't show a single hop, and an atom's periodic image may be nearer to the guest than the place that is shown. A star marks CCSD(T)'s region.", "unit_cell_ang": [[5.444, 0.0, 0.0], [0.0, 5.444, 0.0], [0.0, 0.0, 5.444]], "supercell_ang": [[0.0, -10.888, 0.0], [-10.888, 0.0, 0.0], [0.0, 0.0, -10.888]], "atoms": ["Fe* 0.00 0.00 0.00 → -0.37 -0.38 -0.46", "Si* 1.44 -1.28 -1.43 → 1.50 -1.28 -1.44", "Si* -1.35 1.46 -1.38 → -1.33 1.55 -1.40", "Si* 0.00 -2.61 0.01 → 0.01 -2.68 0.02", "Si* -1.43 -1.32 1.44 → -1.40 -1.32 1.49", "Si* 0.03 0.08 -2.77 → 0.02 0.09 -2.80", "Si* 1.39 1.46 1.36 → 1.35 1.43 1.35", "Si* -2.72 0.07 0.02 → -2.74 0.08 0.03", "Si 0.00 0.07 2.73 → 0.00 0.09 2.76", "Si 2.77 0.08 -0.02 → 2.77 0.10 -0.01", "Si 0.02 2.84 -0.01 → 0.02 2.86 0.00"]}, "run_times": ["r²SCAN single point, in the DFT code, 2 runs (65 atoms): 29 to 43 s each on 16 vCPUs (AMD EPYC).", "HSE06 single point, in the DFT code, 2 runs (65 atoms): 212 to 319 s each on 16 vCPUs (AMD EPYC).", "RPA+ single point on r²SCAN's orbitals, in the DFT code, 2 runs (65 atoms): 522 to 567 s each on 32 vCPUs (AMD EPYC).", "RPA+ single point on HSE06's orbitals, in the DFT code, 2 runs (65 atoms): 631 to 760 s each on 32 vCPUs (AMD EPYC).", "CCSD(T) within RPA+ single point on HSE06's orbitals, in the DFT code, 2 runs (65 atoms): 3,493 to 4,437 s each on 60 vCPUs (AMD EPYC, Intel Xeon)."]}